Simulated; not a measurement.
{"material": "P6₃/mmc Hf(10-10) on Pmc2₁ ScAlN₂(010) [wurtzite (10-10)]", "family": "metals on semiconductors and insulators", "design": {"substrate": "ScAlN2", "film": "Hf", "fit": 1}, "method": "One abrupt interface between two stoichiometric slabs in vacuum, at 0 K, with the film strained to the substrate. Indices are on the axes of each space group's standard setting. Each crystal was relaxed beforehand in r²SCAN+rVV10 in VASP. The learned potential PET-MAD ranked its faces and endings, and with D3 chose the arrangement, and but for magnetic metals and some other magnets set the film's thinning and inner displacements and each slab's far face, which DFT holds as they are. r²SCAN+rVV10 in our DFT code (PAW, 480 eV, dipole correction) relaxed up to 6 Å on each side of the interface, and the same atoms of each slab alone, for up to three pairs of endings. The values are those of the pair with the highest work of separation less the cost of its two cuts, which is the potential's less what the bare slabs gain in DFT. Band edges are those of the unstrained bulk crystals in HSE06, plus any spin–orbit shift from r²SCAN in VASP, lined up by the atoms' potentials in each slab's middle, and followed to the interface along any field there.", "check_against_measurements": {"summary": "The barriers were compared with published measurements on 249 pairs, whatever face was measured and with a pair's two barriers related by its measured gap, and were 0.45 eV off for electrons and 0.53 for holes (root mean square), with the largest misses on wide gaps. Their differences between two substrates under one metal beat predicting none, though for electrons only narrowly without the gaps of over 5 eV, but those between two metals on one substrate didn't: they were 0.44 eV off against 0.38, though 70% of those measured at 0.2 eV or more had the right sign. The works were compared with those of 62 pairs, mostly from liquid drops on ceramics or glass and then raised by 28% (the median by which the solid metals' calculated surface energies exceed their liquids' measured surface tensions), and were 0.76 J/m² too high on average, most of all on nitrides, SiC and diamond, and their differences were worse than predicting none (1.04 against 0.54 J/m²). The dipole is unchecked. Where two metals' barriers were calculated to differ by 0.65 eV or more, the measured difference was typically a third of that, so a ranking of metals is the calculation's, and may not hold in real contacts. The 25 electron barriers that were calculated at 0.6 eV or less, with 1.5 eV or more for holes, were 0.5 eV too low on average. About a fifth of the library was added after this comparison: most of its magnets, ordered alloys and semimetals, every crystal of over 24 atoms, and those with Pr, Nd or a noble gas. Eleven electron barriers with those metals, seven of them Cr's, were then 0.77 eV off, or 0.43 without Cr on BN, which was 2.2 eV too low. Three more were stopped unfinished.", "properties": {"electron barrier": {"bar": "missed, with an error in a change of substrate of 0.63 eV, against a bar of 0.40 and 1.31 for predicting no change", "least_change_taken_as_resolved": "0.65 eV"}, "hole barrier": {"bar": "missed, with an error in a change of substrate of 0.80 eV, against a bar of 0.40 and 1.71 for predicting no change", "least_change_taken_as_resolved": "0.8 eV"}}, "failed": {"a barrier's change between two metals on one substrate": "an error of 0.44 eV, against a bar of 0.40 and 0.38 for predicting no change", "work of separation": "an error in a change of 1.04 J/m², against a bar of 0.45 and 0.54 for predicting no change"}}, "known_limit": "Against measurements of liquid metals on crystals with a gap, this method's works of separation did worse than predicting no change. They are those of ideal, clean faces, and can be many times the measured ones, above all on diamond, SiC and nitrides.", "warnings": ["Under this face, ScAlN₂'s ordered cell has planes with unlike shares of Sc and Al, where a random alloy's are alike. So its bare levels and the values belong to this ordering and ending, and needn't be the alloy's.", "ScAlN₂ is a small ordered cell, which stands for a crystal whose mixed atoms are usually disordered. Its gap and band edges may differ from a random one's by a few tenths of an eV.", "Nothing tests how far the two crystals would react in time, or whether this interface could be grown. Other faces, endings or oxygen contents can give very different values."], "substrate": {"formula": "ScAlN2", "space_group": "Pmc2_1", "lattice_lengths_A": [3.322, 5.916, 4.934], "face": "(010)", "cells_in_the_ending": 1, "outer_planes_before_relaxing": "ScN, AlN at 1.0 Å, AlN at 2.8 Å", "on_the_relaxed_bare_face": "each element's outermost atom lies at a depth of 0.0 Å for Sc, 0.0 Å for N and 0.9 Å for Al", "hse06_gap_eV": 4.21, "r2scan_rvv10_gap_without_spin_orbit_coupling_eV": 3.37, "spin_orbit_coupling_included": false, "bare_ionisation_energy_eV": 4.51, "bare_electron_affinity_eV": 0.3}, "film": {"formula": "Hf", "space_group": "P6_3/mmc", "lattice_lengths_A": [3.183, 3.183, 5.022], "face": "(10-10)", "cells_in_the_ending": 1, "outer_planes_before_relaxing": "Hf, Hf at 0.9 Å, Hf at 2.8 Å", "note": "The lattice lengths are the unstrained crystal's, and the bare levels the strained film's.", "bare_work_function_eV": 4.04}, "fit": "1 cell of Hf(10-10) on 1 of ScAlN₂(010), with [1-210] along [100], in 16.4 Å² and 42 atoms; the film is strained by +4.4% and −1.8% in the plane and −1.3% along its normal", "values": {"electron_barrier_eV": 1.65, "hole_barrier_eV": 2.56, "work_of_separation_J_per_m2": 3.83, "shortest_distance_across_A": 2.09, "interface_dipole_eV": 2.09}, "standard_errors": {}, "definitions": {"electron_barrier_eV": "The substrate's conduction edge less the Fermi level.", "hole_barrier_eV": "The Fermi level less the substrate's valence edge.", "work_of_separation_J_per_m2": "The energy to part the interface into two relaxed slabs, with the film still strained.", "shortest_distance_across_A": "The shortest distance between an atom of the substrate and one of the film.", "interface_dipole_eV": "How far joining raises the film's levels against the substrate's, from where a common vacuum level puts them."}, "search": ["the learned potential PET-MAD, with D3's dispersion, relaxed 32 placings, and has a work of separation of 3.84 J/m² for this one", "ScAlN₂ ends, before relaxing and in one cell of its face, in ScN, AlN at 1.0 Å, AlN at 2.8 Å", "Hf ends, before relaxing and in one cell of its face, in Hf, Hf at 0.9 Å, Hf at 2.8 Å", "ScAlN₂'s indices are on its ordered cell's axes, and its (010) is the (10-10) face of its parent wurtzite"], "other_endings": [], "bonding": "shortest distance across 2.09 Å (Hf–N, the film's atom first); contacts within 1.17 times their covalent radii and 0.7 Å of both atoms' shortest: Hf–N 6.1 per nm² at 2.09 Å, Hf–Sc 12.2 per nm² at 3.47 Å", "structure": {"cell_A": [[3.322, 0.0, 0.0], [0.0, 4.934, 0.0], [0.0, 0.0, 50.4]], "symbols": "Sc N Al N N Al N Sc Sc N Al N N Al N Sc Sc N Al N N Al N Sc Sc N Al N N Al N Sc Hf Hf Hf Hf Hf Hf Hf Hf Hf Hf", "substrate_atoms": 32, "positions_from_the_learned_potential_A": [[3.32, 4.9, 7.54], [3.32, 2.86, 7.57], [1.65, 2.43, 8.41], [1.65, 0.51, 8.55], [1.66, 2.97, 10.22], [1.66, 4.84, 10.34], [3.32, 0.31, 11.25], [3.32, 2.47, 11.29], [0.0, 0.0, 13.36], [0.0, 2.77, 13.41], [1.66, 2.38, 14.34], [1.66, 0.5, 14.46], [1.66, 2.96, 16.11], [1.66, 4.84, 16.23], [0.0, 0.31, 17.15], [0.0, 2.47, 17.2], [0.0, 0.0, 19.28], [0.0, 2.77, 19.33], [1.66, 2.38, 20.25], [1.66, 0.5, 20.37], [1.66, 2.96, 22.02], [1.66, 4.84, 22.14], [0.0, 0.31, 23.07], [0.0, 2.47, 23.12], [0.01, 0.0, 25.17], [0.01, 2.78, 25.24], [1.67, 2.38, 26.13], [1.67, 0.51, 26.28], [1.67, 2.98, 27.92], [1.67, 4.85, 28.03], [0.01, 0.29, 28.99], [0.01, 2.52, 29.0], [1.66, 2.61, 42.86], [3.32, 0.14, 42.03], [0.01, 2.61, 40.22], [1.66, 0.14, 39.36], [1.68, 2.61, 37.49], [0.02, 0.14, 36.65], [0.0, 2.61, 34.77], [1.67, 0.14, 33.89], [1.66, 2.61, 32.1], [3.32, 0.14, 31.08]], "relaxed_positions_A": [[3.32, 4.9, 7.54], [3.32, 2.86, 7.57], [1.65, 2.43, 8.41], [1.65, 0.51, 8.55], [1.66, 2.97, 10.22], [1.66, 4.84, 10.34], [3.32, 0.31, 11.25], [3.32, 2.47, 11.29], [0.0, 0.0, 13.36], [0.0, 2.77, 13.41], [1.66, 2.38, 14.34], [1.66, 0.5, 14.46], [1.66, 2.96, 16.11], [1.66, 4.84, 16.23], [0.0, 0.31, 17.15], [0.0, 2.47, 17.2], [0.0, 0.0, 19.28], [0.0, 2.77, 19.33], [1.66, 2.38, 20.25], [1.66, 0.5, 20.37], [1.66, 2.96, 22.02], [1.66, 4.84, 22.14], [0.0, 0.31, 23.07], [0.0, 2.47, 23.12], [0.0, 0.0, 25.19], [0.0, 2.78, 25.23], [1.67, 2.38, 26.15], [1.67, 0.5, 26.28], [1.67, 2.96, 27.92], [1.67, 4.84, 28.06], [0.0, 0.29, 28.99], [0.0, 2.55, 29.05], [1.65, 2.64, 42.87], [3.31, 0.17, 42.04], [-0.0, 2.63, 40.23], [1.65, 0.16, 39.38], [1.67, 2.63, 37.5], [0.01, 0.16, 36.66], [0.0, 2.63, 34.76], [1.67, 0.16, 33.92], [1.66, 2.63, 32.09], [3.33, 0.16, 31.08]], "largest_force_eV_per_A": 0.034}, "run_times": ["structure search with the learned potential PET-MAD and D3 (42 atoms): 100 s on 16 vCPUs (AMD EPYC).", "r²SCAN+rVV10 potentials and edges of a bulk crystal in our DFT code (8 atoms): 4 s on 16 vCPUs (AMD EPYC).", "HSE06 band edges of a bulk crystal in our DFT code (8 atoms): 5 s on 16 vCPUs (AMD EPYC).", "r²SCAN+rVV10 relaxation of a slab in our DFT code, 3 runs (10 to 42 atoms): 28 to 194 s each on 16 vCPUs (AMD EPYC, Intel Xeon).", "r²SCAN+rVV10 single point of a slab in our DFT code, 3 runs (10 to 42 atoms): 34 to 130 s each on 16 vCPUs (AMD EPYC, Intel Xeon)."]}